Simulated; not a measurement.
{"property": "nucleation of a metal on a surface: a small cluster, flat against heaped", "metal": "Mg", "atoms": 5, "substrate": "α-cristobalite SiO₂(101) with 2.4 OSiMe₃ and 2.4 OH per nm²", "series": ["Mg clusters on α-cristobalite SiO₂(101) with 2.4 OSiMe₃ and 2.4 OH per nm², by the number of atoms", "Clusters of 5 atoms on α-cristobalite SiO₂(101) with 2.4 OSiMe₃ and 2.4 OH per nm², by the metal", "Clusters of 5 Mg atoms, by the substrate"], "slab": "The slab was cut from the bulk crystal, with two sheets of tetrahedra. Its lowest layers are held at the bulk's places, and their cut bonds are capped with H. Its top was annealed with the learned potential PET-MAD-S 1.6, and r²SCAN+rVV10 then chose among several forms. SiMe₃ took the place of H in half of the silanols. Its cell has 160 atoms. The groups are crowded, and this is one of several ways to place them.", "method": "Plane-wave PAW DFT, with a dipole correction, a 2×2 k-mesh and 0.03 eV of Gaussian smearing, from which the energies are extrapolated to none. r²SCAN+rVV10 (cutoff 570 eV) chose the structures. PBEsol (510 eV) and rev-vdW-DF2 (510 eV) relaxed those again wherever they give a value, with no wider search. All are on r²SCAN+rVV10's lattice. In the DFT code each final energy had a search for lower electronic states with collinear spins, which doesn't try every magnetic order. There is no spin–orbit, zero-point or thermal term, and no vibrations were calculated. The free atom is in each method's lowest state, which needn't be the real atom's.", "search": "The learned potentials PET-MAD-S v1.6.0 and PET-OMat-S v1.0.0 (with D3) and a third one relaxed 550 random, grown and altered starts, some of them as deep as the lone adatom, and any that split or came within 4.3 Å of its periodic image was dropped. r²SCAN+rVV10 at 450 eV on a 1×1 k-mesh shifted off Γ began to relax 39 of their low structures, and went on with 8, of which 5 had the full settings. A potential also chose some of the relaxations' steps, but every structure here ends on DFT's own forces (at most 0.06 eV/Å, or 0.08 in the other relaxed methods).", "definitions": "A cluster is heaped if an atom sits on top of others, or stands over 1.2 Å above one and clearly further from the slab, so an upright one counts. Any other is called flat, and can be tilted, puckered or even three-dimensional. Either may be a saddle. One under which a bond of the slab has parted counts apart, as reacted. Reactions, alloying and defects weren't searched for. But for their difference, the energies are of the lower of flat and heaped, and a positive binding is a gain.", "known_errors": "This method missed our own marks against measurements. In r²SCAN+rVV10, dimers' binding on metals had a median error of 47% (0.09 eV; always guessing the measured median gives 34%), too strong in 6 of 14, with the right sign in 10 of 11 changes over 0.1 eV. Lone atoms' binding, nearly all on metals, had a median error of 26% (0.53 eV; always guessing the measured median gives 15%), too strong in 21 of 26, with the right sign in 48 of 62 changes over 0.1 eV. Whether the flat cluster of six is the lower gave the observed wetting in 50 of 59 pairs, and wrongly said 'wets' in 9 and 'does not wet' in 0, while guessing that metals alone are wetted gets 50. No nitride, silica or passivated face was among these. A search of twice the effort from another seed, on 25 random pairs of this sort, ended over 0.1 eV lower for 8 of 129 structures and as much higher for 1 (by at most 1.2 eV, or 11% of that one's binding against free atoms). It found 6 forms that the first hadn't, and missed 3. With a denser mesh (and a metal one layer thicker) or a wider sheet, the binding per atom of 12 clusters of four against free atoms moved by at most 0.09 eV (2%). Heaped less flat moved by at most 0.11 eV (10% of its mean size), but for one case whose new search missed the lowest heap, by 2.0 eV.", "doubts": ["Some of these results are doubtful; see the notes after them."], "note": "Its flat form's atoms differ in height by 1.7 Å, so that form isn't a level layer. Its heaped form reaches 3.5 Å deeper than the flat one, into the surface or a hollow of it, and so isn't a mound on top.", "energies_eV": {"heaped less flat, for the whole cluster (positive if flat is lower)": {"r²SCAN+rVV10": -0.92, "PBEsol": -0.72, "rev-vdW-DF2": -0.6}, "binding per atom, against lone adatoms": {"r²SCAN+rVV10": 0.4, "PBEsol": 0.4, "rev-vdW-DF2": 0.22}, "binding of the last atom, against a lone adatom": {"r²SCAN+rVV10": 0.59, "PBEsol": 0.5, "rev-vdW-DF2": 0.35}, "energy per atom over the bulk metal": {"r²SCAN+rVV10": 1.25, "PBEsol": 1.2, "rev-vdW-DF2": 1.0}, "binding per atom, against free atoms": {"r²SCAN+rVV10": 0.56, "PBEsol": 0.52, "rev-vdW-DF2": 0.38}, "binding against two clusters, of 3 and 2 atoms": {"r²SCAN+rVV10": 1.11, "PBEsol": 1.14, "rev-vdW-DF2": 0.68}}, "agreement_on_the_sign": {"heaped less flat, for the whole cluster (positive if flat is lower)": "all 3 methods agree", "binding per atom, against lone adatoms": "all 3 methods agree"}, "reacted_over_the_lowest_intact_in_r²SCAN+rVV10_eV": -1.76, "structures_in_r²SCAN+rVV10": {"surface_cell_ang": [[12.86, 0.0], [-2.05, 12.69]], "flat": {"shape": "three-dimensional", "raised_atoms": 0, "distances_between_neighbours_ang": [3.22, 3.22, 3.24, 3.24, 3.25, 3.26, 3.5], "each_atom's_nearest_in_the_slab_ang": ["H 3.02", "H 3.18, H 3.47", "H 2.93", "H 3.19, H 3.49", "H 3.40"], "heights_over_the_clean_slab's_highest_atom_but_H_ang": [3.33, 2.96, 3.46, 2.11, 1.73], "largest_move_of_a_slab_atom_but_H_ang": 0.15, "bader_charge_e": 0.18, "atoms'_Hirshfeld_moments_muB": [0.0, 0.0, 0.0, 0.0, 0.0], "moment_of_the_cell_muB": 0.0, "highest_filled_and_lowest_empty_level_on_the_mesh_from_the_vacuum_eV": [-3.72, -2.46], "binding_within_the_cluster_lifted_off_and_frozen_eV": 1.42, "binding_of_that_frozen_cluster_to_the_slab_eV": 0.47, "distance_to_its_periodic_image_ang": 7.6, "atoms_from_its_middle_ang": ["Mg -0.69 2.32 0.61", "Mg 2.51 2.01 0.24", "Mg 0.70 -0.61 0.74", "Mg -2.25 -0.57 -0.61", "Mg -0.28 -3.14 -0.99"], "nearest_slab_atoms_ang": ["H 0.37 0.82 -1.79", "H -1.45 -4.67 -3.79", "H 0.27 -0.45 -3.02"]}, "heaped": {"shape": "three-dimensional", "raised_atoms": 4, "distances_between_neighbours_ang": [2.98, 2.99, 3.0, 3.04, 3.04, 3.04, 3.05], "each_atom's_nearest_in_the_slab_ang": ["H 3.33", "H 3.41", "H 3.77", "H 3.82", "O 2.16"], "heights_over_the_clean_slab's_highest_atom_but_H_ang": [0.94, 1.28, 3.01, 3.42, -1.77], "largest_move_of_a_slab_atom_but_H_ang": 0.89, "bader_charge_e": 0.39, "atoms'_Hirshfeld_moments_muB": [0.0, 0.0, -0.1, -0.1, 0.1], "moment_of_the_cell_muB": 0.0, "highest_filled_and_lowest_empty_level_on_the_mesh_from_the_vacuum_eV": [-3.78, -2.52], "binding_within_the_cluster_lifted_off_and_frozen_eV": 2.04, "binding_of_that_frozen_cluster_to_the_slab_eV": 0.76, "distance_to_its_periodic_image_ang": 9.6, "atoms_from_its_middle_ang": ["Mg 0.76 -0.45 -0.43", "Mg -1.81 1.14 -0.09", "Mg -1.32 -1.24 1.64", "Mg 0.28 1.27 2.04", "Mg 2.10 -0.72 -3.15"], "nearest_slab_atoms_ang": ["O 1.06 0.29 -4.73", "H 0.64 1.15 -4.57", "H 4.04 -2.39 -4.32", "O 1.78 -1.71 -6.16", "H 3.39 1.63 -1.29", "H -0.56 -2.53 -3.82", "O 4.72 1.13 -4.06", "H -1.36 -2.27 -2.27", "Si 0.97 -0.32 -6.28"]}, "reacted": {"shape": "three-dimensional", "distances_between_neighbours_ang": [2.82, 2.93, 2.94, 2.98, 3.07, 3.07, 3.36, 3.37], "each_atom's_nearest_in_the_slab_ang": ["H 2.06", "O 2.13", "H 1.77, O 2.01, O 2.22, O 2.23", "H 2.65, H 2.68", "H 3.24"], "heights_over_the_clean_slab's_highest_atom_but_H_ang": [0.26, -1.88, -2.74, 0.04, 1.06], "slab_bonds_parted": {"H–O": 1}, "largest_move_of_a_slab_atom_but_H_ang": 2.37, "atoms'_Hirshfeld_moments_muB": [0.0, 0.0, 0.0, 0.0, 0.0], "moment_of_the_cell_muB": 0.0, "highest_filled_and_lowest_empty_level_on_the_mesh_from_the_vacuum_eV": [-3.47, -2.15], "distance_to_its_periodic_image_ang": 9.0, "atoms_from_its_middle_ang": ["Mg -0.75 0.94 0.91", "Mg 0.75 -0.48 -1.22", "Mg -0.63 2.47 -2.09", "Mg -0.89 -1.98 0.69", "Mg 1.52 -0.95 1.71"], "nearest_slab_atoms_ang": ["H -1.30 2.40 -0.44", "O 0.26 0.83 -2.82", "O -2.44 3.56 -2.77", "O 0.44 4.42 -2.12", "H -3.53 -1.75 0.82", "H -0.82 -4.58 1.34", "H -2.95 4.08 -2.12", "H 2.00 1.78 -0.03", "O -2.26 1.76 -4.38", "O 0.78 3.44 -4.52", "O 1.27 -1.34 -4.05", "H 2.09 3.22 -1.07", "Si 0.46 0.06 -4.22", "Si 0.72 4.84 -3.69", "H 0.37 3.97 0.98", "H 4.33 0.59 1.17", "Si -3.03 3.17 -4.26"]}}, "lone_adatom": {"binding_against_the_free_atom_eV": {"r²SCAN+rVV10": 0.16, "PBEsol": 0.11, "rev-vdW-DF2": 0.16}, "in_r²SCAN+rVV10": {"each_atom's_nearest_in_the_slab_ang": ["H 2.95, H 3.11, H 3.23, O 3.32, H 3.38"], "heights_over_the_clean_slab's_highest_atom_but_H_ang": [-1.13], "largest_move_of_a_slab_atom_but_H_ang": 0.3, "bader_charge_e": 0.17, "atoms'_Hirshfeld_moments_muB": [0.0], "moment_of_the_cell_muB": 0.0, "highest_filled_and_lowest_empty_level_on_the_mesh_from_the_vacuum_eV": [-4.18, -1.13]}}, "free_atom's_unpaired_electrons": {"r²SCAN+rVV10": 0.0, "PBEsol": 0.0, "rev-vdW-DF2": 0.0, "HSE06+D3(BJ)": 0.0}, "bulk_metal_cohesive_energy_eV": {"r²SCAN+rVV10": 1.82, "PBEsol": 1.72, "rev-vdW-DF2": 1.37}, "clean_slab_in_r²SCAN+rVV10": {"band_edges_from_the_vacuum_on_a_2x2_mesh_through_Gamma_eV": [-6.86, -0.93]}, "other_runs": "Those of the lone adatom, the clean slab and the other references are in this pair's record of two atoms, and each smaller cluster's in its own.", "notes_on_the_results": {"doubts": ["The lone adatom lies 1.1 Å below the slab's highest atom but H, and so in the surface or a hollow of it.", "Under the heaped cluster, a slab atom over 4.5 Å away moved by 0.9 Å, so its energy may include a change of the surface itself.", "An atom of the heaped cluster lies 1.8 Å below the slab's highest atom but H, and so in the surface or a hollow of it.", "In r²SCAN+rVV10 the lone adatom has sunk into the surface, while 4 of the 5 atoms of the cluster that the energies use lie over 1.5 Å higher. So its bindings against lone adatoms include the cost of bringing those up, and don't say how atoms bind when they meet on top of the surface.", "The lowest cluster of 4 lies at another depth than this size's, by over 1.5 Å. So a binding that counts from such a one includes a change of place, and can be large and of either sign.", "With 5 Mg a reacted structure lies lower in r²SCAN+rVV10, so the intact ones that the energies use are only metastable."]}, "run_times": ["relaxations with a learned potential, and not DFT, 5 runs (165 atoms): 1 to 38 s each on one shared H100.", "search for a cluster's structures on the learned potential PET-MAD-S v1.6.0 (165 atoms): 1,528 s on 8 vCPUs (AMD EPYC).", "search for a cluster's structures on the learned potential PET-OMat-S v1.0.0 (165 atoms): 1,280 s on 8 vCPUs (Intel Xeon).", "r²SCAN+rVV10 points of a first look at a cluster, in the DFT code, 7 runs (165 atoms): 13 to 18 s each on one H100.", "r²SCAN+rVV10 points of a first look at a cluster (first steps chosen on PET-OMat-S v1.0.0, corrected to them), in the DFT code, 15 runs (165 atoms): 20 to 54 s each on one H100.", "r²SCAN+rVV10 points of a first look at a cluster (first steps chosen on PET-MAD-S v1.6.0, corrected to them), in the DFT code, 17 runs (165 atoms): 21 to 54 s each on one H100.", "r²SCAN+rVV10 points that relax a cluster (first steps chosen on PET-MAD-S v1.6.0, corrected to them), in the DFT code, 3 runs (165 atoms): 40 to 75 s each on one H100.", "r²SCAN+rVV10 points that relax a cluster, in the DFT code, 5 runs (165 atoms): 12 to 20 s each on one H100.", "r²SCAN+rVV10 points that relax a cluster, with the search for lower states, in the DFT code, 3 runs (165 atoms): 29 to 140 s each on one H100.", "r²SCAN+rVV10 points that relax a cluster, with the search for lower states (first steps chosen on PET-MAD-S v1.6.0, corrected to them), in the DFT code, 2 runs (165 atoms): 37 to 66 s each on one H100.", "search for a cluster's structures at the lone adatom's depth, on the learned potential PET-MAD-S v1.6.0, 2 runs (165 atoms): 650 to 927 s each on 16 vCPUs (AMD EPYC).", "search for a cluster's structures at the lone adatom's depth, on the learned potential PET-OMat-S v1.0.0, 2 runs (165 atoms): 401 to 541 s each on 16 vCPUs (AMD EPYC, Intel Xeon).", "PBEsol points that relax a cluster, with the search for lower states, in the DFT code, 2 runs (165 atoms): 21 to 32 s each on one H100.", "rev-vdW-DF2 points that relax a cluster, with the search for lower states, in the DFT code, 2 runs (165 atoms): 23 to 33 s each on one H100.", "r²SCAN+rVV10 single points of a cluster lifted off its slab, with the search for lower states, in the DFT code, 2 runs (5 atoms): 12 to 13 s each on one H100."]}